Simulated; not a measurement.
{"formula": "YScGa", "space_group": "Pnma", "property": "magnetic ground state among collinear orders", "method": {"name": "r²SCAN", "program": "dft", "known_error": "On metals with no moment on V to Ni or in an f shell in our tests, it told rightly whether a magnet has a net moment or is an antiferromagnet in 4 of 7, gave moments to 7 of 18 that have no magnetic order, and made weak magnets' moments several times too large. Its competing phases and elements may have used any of our builds. Put on one zero, their energies agreed within 0.13 meV per atom in nine of ten, but about one magnetic run in fifty ended in another state."}, "notes": ["The moments are spins alone, and a site's is that within a sphere whose radius is about 0.4 of its atom's shortest bond.", "The polarisation is averaged over about 0.1 eV.", "r²SCAN can give a metal moments that are too large, or that the real one lacks, and can choose the wrong order."], "caution": "Some of these results are doubtful; see the notes after them.", "values": {"magnetic_order": "ferromagnetic", "kind_of_order_is_decided_in_this_method": true, "net_moment_μB_per_formula_unit": 1.1, "magnetisation_T": 0.18, "site_moments_μB": {"Y": 0.25, "Sc": 0.28, "Ga": -0.06}, "spin_polarisation_at_fermi_level_percent": 70, "list_of_orders": [{"order": "parallel spins", "energy_meV_per_magnetic_atom": 0}, {"order": "spins opposed in none of the Sc–Sc pairs at 3.19 Å and all at 5.07 Å (0.1 μB on Y)", "energy_meV_per_magnetic_atom": 37}, {"order": "parallel spins (0.1 μB on Y and 0.3 μB on only half of the Sc)", "energy_meV_per_magnetic_atom": 38}]}, "structure": {"cell": {"a": 7.64, "b": 4.248, "c": 8.865}, "sites": [["Y", "4c", 0.0302, 0.25, 0.1683], ["Sc", "4c", 0.1379, 0.25, 0.5622], ["Ga", "4c", 0.2662, 0.25, 0.8676]], "relaxed_in": "r²SCAN", "starting_structure": "a guess, made by putting other elements into another crystal's structure, and relaxing or resizing it with learned potentials"}, "ground_state": {"method": "r²SCAN", "program": "dft", "energy_above_hull_meV_per_atom": 0}, "notes_on_the_results": {"notes": ["By their coarse meshes of k-points, the list's energies can be several meV off.", "Learned potentials relaxed some other structures of this formula and put them higher, and DFT didn't calculate them, so one may still be lower.", "This is the lowest state found from 23 collinear starts. The list's distances and energies, per Y or Sc atom, are from rougher runs with fewer k-points, on the structure relaxed from parallel spins. With the two compared states relaxed and with the full k-points, the best other state lies 35 meV per Y or Sc atom higher. The list leaves out further states, from +41 up."]}}